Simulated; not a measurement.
{"series": "Adsorption of compounds of Ru on a free monolayer of WS₂", "what_changes": "the ligands", "about": "These values are gathered from the members' own records, and the series may have further members that aren't given here. A pair of members is compared in the methods that have both. The methods disagree on it if two put it in opposite orders, each by more than any stated margin, and it's otherwise too close to tell if one is within that margin. Signs are counted likewise. A percentage is null where the mean size is within the margin. Agreement between methods doesn't show that they're right.", "quantities": [{"quantity": "adsorption energy, in eV", "methods_and_checks": ["Plane-wave PAW DFT, with one adsorbate in a periodic slab's cell. A learned potential proposed the poses, r²SCAN+rVV10 relaxed the best, and the other functionals took its lowest structure, which they relaxed again on metals and left as it was elsewhere, so another form may be lower in them. Each value is for the lowest structure found in which the adsorbate stays whole, counted from the clean slab and the free adsorbate, and is negative for binding. A member that reacted in every start, or in effect in its lowest structure, is missing. Reactions weren't searched for and no barrier was calculated, so a member with no remark on a lower product may be only metastable too. Members can also differ in their cell, as each one's coverage shows, and unlike surfaces in their slab's thickness and in how fully they're ended."], "members": [{"member": "RuO4", "note": "0.7 per nm²; no bond to the surface; its class is unchecked against measurements", "r²SCAN+rVV10": -0.4, "rev-vdW-DF2": -0.34, "RPBE-D3": -0.47, "HSE06-D3": -0.57, "ωB97M-V": -0.39}, {"member": "RuCp2", "note": "0.7 per nm²; no bond to the surface; its class is unchecked against measurements", "r²SCAN+rVV10": -0.47, "rev-vdW-DF2": -0.43, "RPBE-D3": -0.48, "HSE06-D3": -0.66, "ωB97M-V": -0.57}, {"member": "Ru(EtCp)2", "note": "0.7 per nm²; no bond to the surface; its class is unchecked against measurements", "r²SCAN+rVV10": -0.67, "rev-vdW-DF2": -0.65, "RPBE-D3": -0.77, "HSE06-D3": -1.04, "ωB97M-V": -0.84}], "agreement": {"margin": 0.05, "all methods": {"on_each_member's_sign": {"agree": 3, "disagree": 0}, "on_each_pair's_order": {"agree": 2, "disagree": 0, "too_close_to_tell": 1}}, "rev-vdW-DF2 against r²SCAN+rVV10": {"on_each_member's_sign": {"agree": 3, "disagree": 0}, "on_each_pair's_order": {"agree": 3, "disagree": 0}, "mean_difference": 0.04, "mean_absolute_difference_as_percent_of_the_mean_size": 7.8, "mean_absolute_difference_in_changes_between_members_as_percent_of_their_mean_size": 14.8}, "RPBE-D3 against r²SCAN+rVV10": {"on_each_member's_sign": {"agree": 3, "disagree": 0}, "on_each_pair's_order": {"agree": 2, "disagree": 0, "too_close_to_tell": 1}, "mean_difference": -0.06, "mean_absolute_difference_as_percent_of_the_mean_size": 11.7, "mean_absolute_difference_in_changes_between_members_as_percent_of_their_mean_size": 33.3}, "HSE06-D3 against r²SCAN+rVV10": {"on_each_member's_sign": {"agree": 3, "disagree": 0}, "on_each_pair's_order": {"agree": 3, "disagree": 0}, "mean_difference": -0.243, "mean_absolute_difference_as_percent_of_the_mean_size": 47.4, "mean_absolute_difference_in_changes_between_members_as_percent_of_their_mean_size": 74.1}, "ωB97M-V against r²SCAN+rVV10": {"on_each_member's_sign": {"agree": 3, "disagree": 0}, "on_each_pair's_order": {"agree": 3, "disagree": 0}, "mean_difference": -0.0867, "mean_absolute_difference_as_percent_of_the_mean_size": 18.2, "mean_absolute_difference_in_changes_between_members_as_percent_of_their_mean_size": 66.7}}}]}